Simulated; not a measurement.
{"title": "Diffusion of Al through IrO₂, as an interstitial", "series": ["Al in conducting borides, oxides and phosphides, between the sites", "Guests in IrO₂, between the sites"], "method": "Plane-wave PAW DFT in our DFT code, in a neutral periodic cell of the ideal crystal, of fixed size, at 0 K, with no zero-point energy or spin–orbit coupling. The learned potential PET-MAD-S 1.6 proposed starting structures, and gives none of the values. r²SCAN relaxed them with quicker settings: a 2×2×2 k-mesh, a smearing of 0.2 eV, coarser grids, larger cores for a host's late metals, and plane waves that fade out around 390 eV. r²SCAN's energies are single points at those structures, on a 5×5×5 mesh (interpolated from a coarser one) with that cutoff at 570 eV and a search for lower electronic and magnetic states, and are extrapolated from a smearing of 0.1 eV to none. PBEsol, RPBE and optB86b-vdW gave single points on the coarse mesh, with spin only where r²SCAN has moments and with those structures stretched to each one's own lattice, and take r²SCAN's correction for the mesh. HSE06 did likewise at r²SCAN's lattice, for r²SCAN's lowest form and highest saddle alone, though a hybrid on so coarse a mesh is unreliable in a conductor.", "search": "The potential found 10 forms and tried 43 paths between them. r²SCAN then made 16 relaxations, screened the saddles that could matter by single points, and made 5 climbing-image elastic bands, from bent starts. No saddle's vibrations were calculated. The search lets the guest push out a host atom that stays near, but adds no other defect to the ideal crystal. This is diffusion through the perfect lattice, while in a real film grain boundaries are often much faster.", "definitions": "The migration barrier is the highest saddle of the lowest path found on which the guest can travel without end, over the defect's lowest form. The highest saddle over the guest's own element is the solution energy plus the barrier. The guest comes from face-centred cubic Al. A relaxation volume is by how much the defect would swell the crystal at a fixed shape (which the bulk modulus also assumes), and directions are on the conventional cell's three axes.", "known_errors": "Interstitials' barriers in compounds haven't been checked against measurements. In tests, a final mesh 1.6 times as dense moved 9 barriers by 0.01 eV on average (0.4% of their size, and 0.03 eV at most), and 21 vacancies' formation energies by 0.03 eV on average (1.4% of their size, and 0.13 eV at most). Cells of twice the size moved 14 barriers by 0.09 eV on average (3.0% of their size, and 0.39 eV at most), and 12 vacancies' formation energies by 0.07 eV on average (2.3% of their size, and 0.29 eV at most). VASP in our DFT code's place moved 7 barriers by 0.01 eV on average (0.3% of their size, and 0.02 eV at most), and 4 vacancies' formation energies by 0.01 eV on average (0.3% of their size, and 0.02 eV at most). The search can miss a lower path or form. Of 53 routes that a test searched again, twice as hard and with other potentials, 4 ended with a saddle or a resting form over 0.1 eV lower, and 2 with one that much higher, by up to 23% of the barrier. ", "host": {"name": "IrO₂", "structure": "rutile", "space_group": "P4_2/mnm (136)", "r²SCAN lattice constants, Å": [4.488, 4.488, 3.161], "r²SCAN bulk modulus, GPa": 305, "supercell": "144 sites, at least 12.69 Å from their images", "formation energy, eV per atom": {"r²SCAN": -0.95, "PBEsol": -0.88, "RPBE": -0.61, "optB86b-vdW": -0.95}, "r²SCAN mean Bader charges, e": {"Ir": 1.86, "O": -0.93}, "r²SCAN chemical potentials, in eV from the pure elements'": {"Ir-rich": {"Ir": 0.0, "O": -1.43}, "O-rich": {"Ir": -2.86, "O": 0.0}}}, "values": {"migration barrier, eV": {"r²SCAN": 0.47, "PBEsol": 0.4, "RPBE": 0.44, "optB86b-vdW": 0.42, "HSE06": 0.48}, "solution energy, eV": {"r²SCAN": -1.38, "PBEsol": -0.55, "RPBE": -0.82, "optB86b-vdW": -0.88}, "highest saddle over the guest's own element, eV": {"r²SCAN": -0.91, "PBEsol": -0.15, "RPBE": -0.39, "optB86b-vdW": -0.46}, "directions": "That barrier is for travel along [0 0 1] or any equivalent.", "migration barrier in all three dimensions, eV": {"r²SCAN": 2.04, "PBEsol": 1.86, "RPBE": 1.59, "optB86b-vdW": 1.78}, "agreement": "r²SCAN, PBEsol, RPBE and optB86b-vdW put the migration barrier from 0.40 to 0.47 eV, a spread of 15% of r²SCAN's value."}, "rates": {"about": "Each is log₁₀ of a rate in s⁻¹, as ν exp(−E/kT) with that functional's energy. ν is 5.8 THz, the frequency in a sine-shaped well of the limiting hop's r²SCAN height, length and mass. That leaves out the entropy and the number of equivalent hops, which can add two or more decades, and an error of 0.1 eV is 0.75 decades at 400 °C.", "one interstitial's passages over the highest saddle": {"100 °C": {"r²SCAN": 6.5, "PBEsol": 7.4, "RPBE": 6.8, "optB86b-vdW": 7.1}, "400 °C": {"r²SCAN": 9.3, "PBEsol": 9.8, "RPBE": 9.5, "optB86b-vdW": 9.6}, "800 °C": {"r²SCAN": 10.6, "PBEsol": 10.9, "RPBE": 10.7, "optB86b-vdW": 10.8}}}, "the lowest form, in r²SCAN": {"form": "The guest lies off the sites, 1.81 Å from the nearest.", "guest's nearest atoms' distances, Å": {"O": [1.78, 1.78, 1.78, 1.78]}, "guest's Bader charge, e": 2.55, "guest's Bader volume, Å³": 3.1, "guest's moment, μB": 0.0, "relaxation volume, Å³": 13.3, "atoms around the guest (x y z from it, Å)": "O 0.84 1.35 -0.80; O 1.35 -0.84 0.80; O -0.84 -1.35 -0.80; O -1.35 0.84 0.80; Ir 2.38 -0.03 -0.83; Ir -2.38 0.03 -0.83; Ir -0.03 -2.38 0.83; Ir 0.03 2.38 0.83; O 1.43 -0.88 -2.39; O -1.44 0.88 -2.39; O -0.88 -1.44 2.39; O 0.88 1.44 2.39; Ir 0.02 -2.27 -2.40; Ir -0.02 2.27 -2.40; Ir 2.27 0.02 2.40; Ir -2.27 -0.02 2.40; O 0.85 -3.15 -0.79; O -0.85 3.15 -0.79; O 3.15 0.85 0.79; O -3.15 -0.85 0.79"}, "the highest saddle, in r²SCAN": {"on a hop in which": "the guest moves 1.58 Å", "guest's nearest atoms' distances, Å": {"O": [1.77, 1.77, 2.07, 2.07, 2.07, 2.07]}, "guest's Bader charge, e": 2.57, "guest's Bader volume, Å³": 3.1, "guest's moment, μB": 0.0, "relaxation volume, Å³": 11.3, "atoms around the guest (x y z from it, Å)": "O -1.48 -0.97 0.00; O 1.48 0.97 0.00; O -0.73 1.23 -1.50; O 0.73 -1.23 1.50; O -0.73 1.23 1.50; O 0.73 -1.23 -1.50; Ir 0.01 2.43 0.00; Ir -0.01 -2.43 0.00; Ir -2.33 -0.02 -1.61; Ir 2.33 0.02 -1.61; Ir -2.33 -0.02 1.61; Ir 2.33 0.02 1.61; O -3.15 0.85 0.00; O 3.15 -0.85 0.00"}, "path": {"about": "Energies here are r²SCAN's with the quicker settings, over form A, which is the lowest with the final ones. These hops can be repeated without end, and each round advances the guest by 1.58 Å along [0 0 1] on average.", "forms": {"A": {"energy, eV": 0.0, "form": "The guest lies off the sites, 1.81 Å from the nearest."}}, "hops": [{"from": "A", "to": "A", "in which": "the guest moves 1.58 Å", "top, eV": 0.47}]}, "run_times": ["r²SCAN relaxation of the perfect supercell, in our DFT code (144 atoms): 59 s on 16 vCPUs (AMD EPYC).", "r²SCAN single points at the full cutoff, on the fine mesh with a search for lower electronic states, and on the coarse mesh, in our DFT code, 4 runs (144 to 145 atoms): 539 to 1,127 s each on 32 vCPUs (AMD EPYC).", "single points in PBEsol, RPBE, optB86b-vdW, in our DFT code, 2 runs (144 to 145 atoms): 159 to 925 s each on 8 vCPUs (AMD EPYC).", "relaxations of a reference crystal or molecule in each functional, in our DFT code, 8 runs (1 to 6 atoms): 6 to 46 s each on 8 vCPUs (AMD EPYC).", "a search for forms and paths with the learned potential PET-MAD-S 1.6, which only proposes structures (145 atoms): 2,575 s on 8 vCPUs (AMD EPYC).", "a stretch of the search for the lowest path, which is many r²SCAN relaxations and elastic bands, in our DFT code, 2 runs (145 atoms): 1,585 to 3,204 s each on 16 vCPUs (AMD EPYC, Intel Xeon).", "single points in HSE06, in our DFT code (145 atoms): 74 s on one H200."]}